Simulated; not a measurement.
{"series": "Ordered monolayers: R = benzyl; bare Ni(111); 3.85 molecules per nm²", "what_changes": "the head", "about": "These values are gathered from the members' own records, and the series may have further members that aren't given here. A pair of members is compared in the methods that have both. The methods disagree on it if two put it in opposite orders, each by more than any stated margin, and it's otherwise too close to tell if one is within that margin. Signs are counted likewise. A percentage is null where the mean size is within the margin. Agreement between methods doesn't show that they're right.", "quantities": [{"quantity": "the energy of the equation, per molecule, in eV", "methods_and_checks": ["Plane-wave PAW DFT in VASP 6.6.1, at 0 K with no vibrations. rev-vdW-DF2 relaxed the structures, and r²SCAN+rVV10, optB88-vdW and BEEF-vdW are single points on those. These calculations missed our marks against measured monolayers, as their changes of work function are off by 69 to 87%, mostly too negative, and their energies are unchecked. A second, harder search of 55 random layers found a packing over 0.1 eV lower for 3 of them, by up to 0.3 eV (16%). It moved their changes of work function, which depend strongly on the packing, by about 0.14 eV (12%) on average, and by up to 1.6 eV."], "members": [{"member": "R–COOH → RCOO* + ½ H₂", "note": "This layer is overcrowded: in rev-vdW-DF2 that of 3.21 per nm², at -1.68 eV a molecule, is lower even per area.", "rev-vdW-DF2": -1.33, "r²SCAN+rVV10": -1.71, "optB88-vdW": -1.6, "BEEF-vdW": -0.85}, {"member": "R–PO(OH)₂ → RPO₃H* + ½ H₂", "rev-vdW-DF2": -1.83, "r²SCAN+rVV10": -2.37, "optB88-vdW": -2.11, "BEEF-vdW": -1.13}], "agreement": {"margin": 0.1, "all methods": {"on_each_member's_sign": {"agree": 2, "disagree": 0}, "on_each_pair's_order": {"agree": 1, "disagree": 0}}, "r²SCAN+rVV10 against rev-vdW-DF2": {"on_each_member's_sign": {"agree": 2, "disagree": 0}, "on_each_pair's_order": {"agree": 1, "disagree": 0}, "mean_difference": -0.46, "mean_absolute_difference_as_percent_of_the_mean_size": 29.1, "mean_absolute_difference_in_changes_between_members_as_percent_of_their_mean_size": 32.0}, "optB88-vdW against rev-vdW-DF2": {"on_each_member's_sign": {"agree": 2, "disagree": 0}, "on_each_pair's_order": {"agree": 1, "disagree": 0}, "mean_difference": -0.275, "mean_absolute_difference_as_percent_of_the_mean_size": 17.4, "mean_absolute_difference_in_changes_between_members_as_percent_of_their_mean_size": 2.0}, "BEEF-vdW against rev-vdW-DF2": {"on_each_member's_sign": {"agree": 2, "disagree": 0}, "on_each_pair's_order": {"agree": 1, "disagree": 0}, "mean_difference": 0.59, "mean_absolute_difference_as_percent_of_the_mean_size": 37.3, "mean_absolute_difference_in_changes_between_members_as_percent_of_their_mean_size": 44.0}}}, {"quantity": "the change of work function, in eV", "methods_and_checks": ["Plane-wave PAW DFT in VASP 6.6.1, at 0 K with no vibrations. rev-vdW-DF2 relaxed the structures, and r²SCAN+rVV10, optB88-vdW and BEEF-vdW are single points on those. These calculations missed our marks against measured monolayers, as their changes of work function are off by 69 to 87%, mostly too negative, and their energies are unchecked. A second, harder search of 55 random layers found a packing over 0.1 eV lower for 3 of them, by up to 0.3 eV (16%). It moved their changes of work function, which depend strongly on the packing, by about 0.14 eV (12%) on average, and by up to 1.6 eV."], "members": [{"member": "R–COOH → RCOO* + ½ H₂", "note": "This layer is overcrowded: in rev-vdW-DF2 that of 3.21 per nm², at -1.68 eV a molecule, is lower even per area.", "rev-vdW-DF2": -1.12, "r²SCAN+rVV10": -1.03, "optB88-vdW": -1.07, "BEEF-vdW": -0.94}, {"member": "R–PO(OH)₂ → RPO₃H* + ½ H₂", "rev-vdW-DF2": -1.81, "r²SCAN+rVV10": -1.76, "optB88-vdW": -1.75, "BEEF-vdW": -1.64}], "agreement": {"margin": 0.3, "all methods": {"on_each_member's_sign": {"agree": 2, "disagree": 0}, "on_each_pair's_order": {"agree": 1, "disagree": 0}}, "r²SCAN+rVV10 against rev-vdW-DF2": {"on_each_member's_sign": {"agree": 2, "disagree": 0}, "on_each_pair's_order": {"agree": 1, "disagree": 0}, "mean_difference": 0.07, "mean_absolute_difference_as_percent_of_the_mean_size": 4.8, "mean_absolute_difference_in_changes_between_members_as_percent_of_their_mean_size": 5.8}, "optB88-vdW against rev-vdW-DF2": {"on_each_member's_sign": {"agree": 2, "disagree": 0}, "on_each_pair's_order": {"agree": 1, "disagree": 0}, "mean_difference": 0.055, "mean_absolute_difference_as_percent_of_the_mean_size": 3.8, "mean_absolute_difference_in_changes_between_members_as_percent_of_their_mean_size": 1.4}, "BEEF-vdW against rev-vdW-DF2": {"on_each_member's_sign": {"agree": 2, "disagree": 0}, "on_each_pair's_order": {"agree": 1, "disagree": 0}, "mean_difference": 0.175, "mean_absolute_difference_as_percent_of_the_mean_size": 11.9, "mean_absolute_difference_in_changes_between_members_as_percent_of_their_mean_size": 1.4}}}]}